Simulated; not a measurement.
{"formula": "Cu2WTe4", "space_group": "P-42m", "property": "Bader charges", "method": {"name": "r²SCAN+rVV10, with Bader's analysis of the density", "program": "our DFT code", "known_error": "In our tests on over 100 crystals, our DFT code's and VASP's mean charges of an element differed by 0.01 e in the median, and by about 0.3 e at most, in perchlorates, where our DFT code's match a calculation with all the electrons."}, "notes": ["A Bader charge is not an oxidation state: in a salt it's usually smaller, and in an alloy it also counts how the atoms share the space.", "Our own script averages the atoms' charges, and gives any maximum of the density on a bond between two like atoms of a non-metal or metalloid to those atoms.", "The values leave out spin–orbit coupling.", "The remaining notes are on the crystal's structure and ground state.", "r²SCAN+rVV10 puts Cu's and Ag's filled d levels too high, so such a compound's gap is typically 0.6 to 1.1 eV too narrow, and can close."], "values": {"mean_charges_e": {"Cu": 0.15, "W": 0.88, "Te": -0.29}, "mean_basin_volumes_Å3": {"Cu": 15.4, "W": 18.4, "Te": 37.3}}, "structure": {"cell": {"a": 5.734, "c": 6.03}, "sites": [["Cu", "2e", 0.5, 0, 0], ["W", "1a", 0, 0, 0], ["Te", "4n", 0.2499, 0.2499, 0.2611]], "relaxed_in": "r²SCAN+rVV10", "starting_structure": "a guess, made by putting other elements into another crystal's structure, and relaxing or resizing it with learned potentials"}, "ground_state": {"method": "r²SCAN+rVV10", "program": "our DFT code", "energy_above_hull_meV_per_atom": 45, "magnetic_order": "none"}, "notes_on_the_results": {"notes": ["The remaining notes are on the crystal's structure and ground state.", "Another structure of this formula, one built by analogy with a form of Cu₂WSe₄, in space group I-42m, lies 10 meV per atom below the crystal."]}, "run_times": {"this_property": ["Our DFT code, r²SCAN+rVV10 single point with Bader charges (7 atoms, 192 k-points): 28 s on 4 vCPUs (AMD EPYC)."]}}